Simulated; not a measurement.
{"material": "amorphous Si₅₁Al₄₄Ti₅ oxide", "family": "silicate, aluminate and oxynitride glasses", "design": {"Al": 44, "Mg": 0, "Sr": 0, "La": 0, "Y": 0, "Sc": 0, "Ta": 0, "Ti": 5, "nitrogen": 0}, "nominal_atomic_percent": {"Si": 18.34, "Al": 15.83, "Ti": 1.8, "O": 64.03}, "method": "One small cell of this glass, which a learned potential quenched from the melt. r²SCAN in the DFT code relaxed the atoms without spin, in a cell whose volume the potential had set, and HSE06 was run on the result. A gap lies between a cell's highest filled and lowest empty levels at Γ, so tail and defect states count. The formation energy is from the elements' crystals and O₂ and N₂ molecules, with no correction. The quench is many orders of magnitude faster than any real melt's, and the glass has no hydrogen or pores, so a deposited film may be denser or lighter. This composition may crystallise or unmix when it is really melted.", "check_against_measurements": "None of these values has been checked against measurements.", "atoms_in_the_cell": {"Al": 12, "O": 50, "Si": 15, "Ti": 1}, "shows_crystalline_order": false, "formation_energy_ev_per_atom": -2.998, "r2scan_gap_ev": 2.136, "hse06_gap_ev": 3.505, "relaxation": {"converged": true, "steps": 7, "energy_change_ev": -0.147, "largest_force_left_ev_per_angstrom": 0.021}, "structure_from_the_learned_potential": {"cubic_cell_side_angstrom": 10.262, "positions_angstrom": {"Al": [[3.168, 1.295, 1.795], [4.439, 8.993, 6.199], [1.589, 6.963, 2.044], [4.675, 6.201, 2.054], [6.855, 5.613, 6.947], [5.394, 8.126, 8.561], [0.06, 1.644, 6.156], [5.298, 1.138, 8.229], [2.072, 7.958, 9.355], [1.916, 0.826, 9.026], [5.326, 3.093, 5.786], [3.781, 5.728, 6.599]], "O": [[7.91, 5.773, 0.505], [4.494, 7.342, 6.952], [6.81, 9.512, 2.462], [6.505, 6.647, 8.509], [0.137, 4.2, 8.537], [0.168, 10.19, 6.205], [1.978, 4.221, 0.056], [5.955, 1.579, 9.802], [10.083, 5.764, 4.845], [9.636, 2.059, 1.918], [3.811, 8.247, 9.314], [3.575, 2.851, 5.822], [6.164, 4.196, 9.658], [8.439, 2.791, 9.795], [1.637, 6.412, 8.819], [5.676, 5.144, 2.906], [0.904, 7.694, 6.305], [2.944, 5.658, 1.994], [8.399, 6.811, 3.015], [0.116, 6.441, 1.295], [5.969, 2.895, 4.209], [0.423, 1.293, 9.836], [7.946, 4.596, 7.796], [5.988, 9.024, 0.009], [2.765, 4.319, 7.807], [5.311, 4.834, 6.44], [5.266, 9.227, 4.698], [2.809, 9.544, 6.103], [3.593, 2.979, 1.65], [2.248, 8.135, 0.884], [0.133, 2.256, 4.541], [5.947, 2.106, 7.012], [1.727, 1.173, 2.707], [4.619, 7.961, 2.406], [5.338, 9.678, 7.638], [1.231, 3.758, 2.597], [3.525, 1.672, 8.357], [1.491, 7.442, 3.678], [1.438, 1.966, 7.319], [8.452, 8.23, 0.816], [6.844, 3.037, 1.683], [4.401, 0.12, 2.305], [7.583, 6.276, 5.529], [8.08, 4.363, 3.679], [1.523, 9.374, 8.364], [2.981, 0.359, 0.24], [9.101, 2.277, 7.204], [8.204, 0.432, 0.462], [2.48, 5.796, 5.497], [5.239, 6.364, 0.428]], "Si": [[8.533, 5.807, 4.311], [6.729, 2.854, 0.088], [6.51, 5.75, 9.947], [7.344, 9.394, 0.913], [8.977, 3.481, 8.214], [9.368, 1.556, 0.42], [1.337, 9.218, 6.639], [0.598, 2.279, 3.017], [1.183, 6.659, 5.057], [6.62, 3.848, 3.111], [2.45, 4.101, 1.596], [1.555, 4.832, 8.905], [2.869, 2.713, 7.226], [5.345, 9.29, 3.127], [8.824, 6.778, 1.442]], "Ti": [[3.985, 9.063, 0.737]]}}, "structure_relaxed_by_dft": {"cubic_cell_side_angstrom": 10.262, "positions_angstrom": {"Al": [[3.191, 1.329, 1.835], [4.433, 8.991, 6.219], [1.571, 6.958, 2.046], [4.681, 6.199, 2.022], [6.872, 5.617, 6.944], [5.394, 8.141, 8.59], [0.039, 1.633, 6.15], [5.339, 1.144, 8.217], [2.059, 7.952, 9.331], [1.897, 0.826, 8.992], [5.333, 3.083, 5.781], [3.793, 5.717, 6.591]], "O": [[7.89, 5.774, 0.535], [4.467, 7.343, 6.994], [6.78, 9.489, 2.464], [6.514, 6.659, 8.503], [0.135, 4.204, 8.532], [0.161, 10.177, 6.17], [1.965, 4.165, 0.062], [5.955, 1.595, 9.802], [10.099, 5.756, 4.834], [9.653, 2.095, 1.922], [3.793, 8.299, 9.329], [3.584, 2.81, 5.826], [6.159, 4.201, 9.661], [8.438, 2.778, 9.794], [1.705, 6.377, 8.818], [5.697, 5.167, 2.88], [0.935, 7.689, 6.293], [2.937, 5.672, 1.954], [8.421, 6.82, 3.022], [0.106, 6.47, 1.266], [5.953, 2.909, 4.192], [0.425, 1.274, 9.852], [7.949, 4.592, 7.806], [5.975, 9.044, 10.258], [2.76, 4.271, 7.806], [5.323, 4.834, 6.438], [5.244, 9.183, 4.697], [2.818, 9.576, 6.127], [3.618, 3.003, 1.666], [2.206, 8.147, 0.867], [0.134, 2.29, 4.554], [5.982, 2.117, 7.008], [1.732, 1.21, 2.708], [4.579, 7.967, 2.375], [5.358, 9.673, 7.637], [1.243, 3.791, 2.618], [3.536, 1.63, 8.348], [1.508, 7.43, 3.677], [1.436, 1.93, 7.333], [8.418, 8.228, 0.811], [6.842, 3.037, 1.685], [4.374, 0.099, 2.318], [7.596, 6.27, 5.528], [8.082, 4.369, 3.685], [1.506, 9.362, 8.36], [2.995, 0.378, 0.261], [9.088, 2.279, 7.199], [8.207, 0.435, 0.503], [2.496, 5.786, 5.486], [5.238, 6.379, 0.396]], "Si": [[8.548, 5.807, 4.312], [6.734, 2.862, 0.093], [6.52, 5.753, 9.935], [7.323, 9.401, 0.925], [8.98, 3.475, 8.212], [9.372, 1.563, 0.437], [1.332, 9.219, 6.616], [0.603, 2.314, 3.033], [1.192, 6.645, 5.052], [6.63, 3.862, 3.111], [2.455, 4.103, 1.605], [1.571, 4.794, 8.906], [2.875, 2.666, 7.22], [5.319, 9.276, 3.135], [8.808, 6.788, 1.45]], "Ti": [[3.916, 9.068, 0.754]]}}, "run_times": ["a learned potential's quench at 7 K/ps in LAMMPS, 4 melts to a run, 4 runs (398 to 403 atoms): 3,214 to 5,199 s each on 4 vCPUs (AMD EPYC).", "a learned potential's quench of 6 small cells in LAMMPS (78 atoms): 194 s on 4 vCPUs (AMD EPYC).", "r²SCAN relaxation, 6 runs (78 to 83 atoms): 30 to 86 s each on 16 vCPUs (Intel Xeon).", "r²SCAN single point, 6 runs (78 to 83 atoms): 7 to 13 s each on 16 vCPUs (Intel Xeon).", "HSE06 single point, 6 runs (78 to 83 atoms): 20 to 48 s each on 16 vCPUs (Intel Xeon)."]}